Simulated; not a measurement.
{"material": "P3₁21 Te(10-10) on Pnma YCrO₃(100)", "family": "junctions of semiconductors and insulators", "design": {"substrate": "YCrO3", "film": "Te", "fit": 1}, "method": "One abrupt interface between two stoichiometric slabs in vacuum, at 0 K, with the film strained to the substrate. Indices are on the axes of each space group's standard setting. Each crystal was relaxed beforehand in r²SCAN+rVV10 in VASP. The learned potential PET-MAD ranked its faces and endings, and with D3 chose the arrangement, and but for magnetic metals and some other magnets set the film's thinning and inner displacements and each slab's far face, which DFT holds as they are. r²SCAN+rVV10 in our DFT code (PAW, 480 eV, dipole correction) relaxed up to 6 Å on each side of the interface, and the same atoms of each slab alone, for up to three pairs of endings. The values are those of the pair with the highest work of separation less the cost of its two cuts, which is the potential's less what the bare slabs gain in DFT. Band edges are those of the unstrained bulk crystals in HSE06, plus any spin–orbit shift from r²SCAN in VASP, lined up by the atoms' potentials in each slab's middle, and followed to the interface along any field there.", "check_against_measurements": {"summary": "The valence offsets were compared with published measurements on 103 pairs, whatever face was measured, and the conduction offsets on 40, many of them derived from measured gaps. They were 0.91 and 0.93 eV off (root mean square). Half of the valence offsets were within 0.38 eV, but 19 missed by over 1 eV, and the worst by 3.9 eV. Sorted afterwards, those with a face that is said to be made neutral by a partly filled plane, or with a warning of a field, did no better than predicting no change, and those with a gap of over 6 eV were about 1.2 eV off. The work and the dipole are unchecked. About a fifth of the library was added after this comparison: most of its magnets, ordered alloys and semimetals, every crystal of over 24 atoms, and those with Pr, Nd or a noble gas.", "properties": {"valence offset": {"bar": "missed, with a mean error in a change of 0.92 eV, against a bar of 0.35 and 1.76 for predicting no change", "least_change_taken_as_resolved": "0.95 eV"}, "conduction offset": {"bar": "missed, with a mean error in a change of 0.70 eV, against a bar of 0.35 and 1.42 for predicting no change", "least_change_taken_as_resolved": "0.95 eV"}}}, "warnings": ["HSE06 can miss a magnet's gap by over 1 eV. It makes those of iron(III)'s and chromium(III)'s oxides too wide, and those of manganese(II)'s compounds too narrow.", "Nothing tests how far the two crystals would react in time, or whether this interface could be grown. Other faces, endings or oxygen contents can give very different values."], "substrate": {"formula": "YCrO3", "space_group": "Pnma", "lattice_lengths_A": [5.527, 7.524, 5.227], "face": "(100)", "cells_in_the_ending": 1, "outer_planes_before_relaxing": "O₂, YO at 0.8 Å, Cr₂O at 1.2 Å, Y at 1.5 Å", "on_the_relaxed_bare_face": "each element's outermost atom lies at a depth of 0.0 Å for O, 0.7 Å for Y and 0.9 Å for Cr", "space_group_note": "The group is that without the spins. The cell was relaxed in a magnetic order of lower symmetry.", "hse06_gap_eV": 4.43, "r2scan_rvv10_gap_without_spin_orbit_coupling_eV": 2.53, "spin_orbit_coupling_included": false, "bare_ionisation_energy_eV": 6.51, "bare_electron_affinity_eV": 2.08}, "film": {"formula": "Te", "space_group": "P3_121", "lattice_lengths_A": [4.467, 4.467, 5.95], "face": "(10-10)", "cells_in_the_ending": 1, "outer_planes_before_relaxing": "Te, Te at 1.0 Å, Te at 2.1 Å", "note": "The lattice lengths are the unstrained crystal's, and the bare levels the strained film's.", "hse06_gap_eV": 0.41, "r2scan_rvv10_gap_without_spin_orbit_coupling_eV": 0.34, "spin_orbit_coupling_included": true, "bare_ionisation_energy_eV": 4.66, "bare_electron_affinity_eV": 4.25}, "fit": "3 cells of Te(10-10) on 2 of YCrO₃(100), with [1-21-3] along [010], in 78.7 Å² and 194 atoms; the film is strained by +2.7% and −4.0% in the plane and −0.1% along its normal", "values": {"valence_offset_eV": 1.88, "conduction_offset_eV": -2.14, "work_of_separation_J_per_m2": 0.51, "shortest_distance_across_A": 2.52, "interface_dipole_eV": 0.03, "alignment": "straddling (type I), with the lower conduction edge in Te and the higher valence edge in Te"}, "standard_errors": {}, "definitions": {"valence_offset_eV": "The film's valence edge less the substrate's.", "conduction_offset_eV": "The film's conduction edge less the substrate's.", "work_of_separation_J_per_m2": "The energy to part the interface into two relaxed slabs, with the film still strained.", "shortest_distance_across_A": "The shortest distance between an atom of the substrate and one of the film.", "interface_dipole_eV": "How far joining raises the film's levels against the substrate's, from where a common vacuum level puts them."}, "search": ["the learned potential PET-MAD, with D3's dispersion, relaxed 32 placings, and has a work of separation of 0.51 J/m² for this one", "YCrO₃ ends, before relaxing and in one cell of its face, in O₂, YO at 0.8 Å, Cr₂O at 1.2 Å, Y at 1.5 Å", "Te ends, before relaxing and in one cell of its face, in Te, Te at 1.0 Å, Te at 2.1 Å", "Te is chiral, and the search may have laid it in either hand", "the potential has no spin, and was given Ga in place of Cr"], "other_endings": [], "bonding": "shortest distance across 2.52 Å (Te–O, the film's atom first); contacts within 1.17 times their covalent radii and 0.7 Å of both atoms' shortest: Te–Cr 1.3 per nm² at 3.01 Å, Te–Y 2.5 per nm² at 3.21–3.82 Å", "magnetism": ["bulk YCrO₃ is antiferromagnetic, with 2.8 µB on Cr, which came lowest from 4 collinear starts in VASP's r²SCAN before it was relaxed, by 7 meV for each magnetic atom; longer and non-collinear orders weren't tried, and the real crystal's may differ", "in our DFT code's spheres, which differ from VASP's, its magnetic atoms nearest the interface have 2.2 to 2.3 µB on Cr, against 2.2 µB on Cr at the bare face; inside the slab they have 2.3 µB on Cr", "YCrO₃'s cells are counted as magnetic ones, and its slab's moments needn't cancel", "YCrO₃'s edges leave out spin–orbit coupling", "with spins started as in the bulk, the joined cell has 0.0 µB, and its parts 0.0"], "moments_of_the_structures_atoms_bohr_magnetons": [-0.04, 0.04, -0.0, 0.0, 2.22, -2.22, -0.0, 0.0, -0.01, 0.01, -0.0, 0.0, 0.0, -0.0, -2.31, 2.31, 0.0, -0.0, 0.0, -0.0, -0.01, 0.01, 0.0, -0.0, 2.33, -2.33, 0.0, -0.0, -0.0, 0.0, 0.0, -0.0, 0.0, -0.0, -2.33, 2.33, -0.0, 0.0, 0.0, -0.0, -0.0, 0.0, -0.0, -0.0, 2.33, -2.33, 0.0, -0.0, -0.0, 0.0, -0.0, -0.0, 0.0, -0.0, -2.32, 2.32, -0.0, 0.0, -0.0, 0.0, 0.01, -0.0, 0.0, -0.0, 2.23, -2.24, 0.0, 0.0, -0.02, 0.03, -0.04, 0.04, -0.0, 0.0, 2.22, -2.22, -0.0, 0.0, -0.01, 0.01, -0.0, 0.0, 0.0, -0.0, -2.31, 2.31, 0.0, -0.0, 0.0, -0.0, -0.01, 0.01, 0.0, -0.0, 2.33, -2.33, 0.0, -0.0, -0.0, 0.0, 0.0, -0.0, -0.0, -0.0, -2.33, 2.33, -0.0, -0.0, 0.0, -0.0, -0.0, 0.0, 0.0, 0.0, 2.33, -2.33, -0.0, 0.0, -0.0, 0.0, 0.0, 0.0, 0.0, 0.0, -2.32, 2.32, 0.0, -0.0, -0.0, 0.0, 0.0, -0.0, -0.0, 0.0, 2.26, -2.21, -0.0, -0.0, -0.04, 0.04, -0.0, -0.0, -0.0, -0.0, -0.0, -0.0, -0.0, -0.0, -0.0, -0.0, 0.0, -0.0, -0.0, 0.0, -0.0, 0.0, -0.0, -0.01, -0.0, -0.0, -0.0, -0.0, -0.0, -0.0, -0.0, -0.0, -0.0, -0.0, 0.0, -0.0, -0.0, 0.0, -0.0, -0.01, 0.01, 0.0, -0.0, -0.0, -0.0, -0.0, 0.0, 0.0, -0.0, -0.0, -0.0, -0.0, -0.0, 0.0, -0.0, -0.0, -0.0, -0.01, 0.0, -0.0], "structure": {"cell_A": [[0.0, 7.524, 0.0], [-10.454, 0.0, 0.0], [0.0, 0.0, 56.0]], "symbols": "O O Y O Cr Cr O Y O O O O Y O Cr Cr O Y O O O O Y O Cr Cr O Y O O O O Y O Cr Cr O Y O O O O Y O Cr Cr O Y O O O O Y O Cr Cr O Y O O O O Y O Cr Cr O Y O O O O Y O Cr Cr O Y O O O O Y O Cr Cr O Y O O O O Y O Cr Cr O Y O O O O Y O Cr Cr O Y O O O O Y O Cr Cr O Y O O O O Y O Cr Cr O Y O O O O Y O Cr Cr O Y O O Te Te Te Te Te Te Te Te Te Te Te Te Te Te Te Te Te Te Te Te Te Te Te Te Te Te Te Te Te Te Te Te Te Te Te Te Te Te Te Te Te Te Te Te Te Te Te Te Te Te Te Te Te Te", "substrate_atoms": 140, "positions_from_the_learned_potential_A": [[-1.74, 3.61, 7.0], [-1.74, 0.15, 7.01], [-2.49, 5.64, 7.6], [-4.69, 1.88, 7.61], [-5.35, 0.13, 7.98], [-5.35, 3.64, 7.98], [-0.31, 5.64, 7.94], [-2.57, 1.88, 8.12], [-3.68, 4.16, 8.96], [-3.68, 7.13, 8.96], [-1.0, 3.37, 9.66], [-1.0, 0.38, 9.66], [-5.09, 5.64, 10.25], [-3.18, 1.88, 10.43], [-2.64, 0.02, 10.64], [-2.64, 3.74, 10.64], [-2.09, 5.64, 10.78], [-0.1, 1.88, 11.07], [-4.2, 4.18, 11.77], [-4.2, 7.11, 11.77], [-1.61, 3.35, 12.34], [-1.61, 0.41, 12.34], [-2.71, 5.64, 13.06], [-4.67, 1.88, 13.24], [-5.23, 0.0, 13.43], [-5.23, 3.76, 13.43], [-0.56, 5.64, 13.63], [-2.52, 1.88, 13.81], [-3.62, 4.17, 14.53], [-3.62, 7.12, 14.53], [-1.01, 3.35, 15.1], [-1.01, 0.41, 15.1], [-5.13, 5.64, 15.82], [-3.17, 1.88, 16.0], [-2.61, 0.0, 16.2], [-2.61, 3.76, 16.2], [-2.06, 5.64, 16.39], [-0.1, 1.88, 16.57], [-4.22, 4.17, 17.29], [-4.22, 7.12, 17.29], [-1.61, 3.35, 17.86], [-1.61, 0.41, 17.86], [-2.71, 5.64, 18.58], [-4.67, 1.88, 18.76], [-5.23, 0.0, 18.96], [-5.23, 3.76, 18.96], [-0.56, 5.64, 19.16], [-2.52, 1.88, 19.34], [-3.62, 4.17, 20.06], [-3.62, 7.12, 20.06], [-1.03, 3.34, 20.64], [-1.02, 0.42, 20.64], [-5.13, 5.64, 21.32], [-3.16, 1.88, 21.58], [-2.6, 7.52, 21.74], [-2.6, 3.77, 21.75], [-2.05, 5.65, 21.95], [-0.13, 1.89, 22.15], [-4.23, 4.16, 22.75], [-4.23, 7.12, 22.75], [-1.59, 3.35, 23.47], [-1.6, 0.4, 23.47], [-2.67, 5.67, 24.18], [-4.78, 1.89, 24.41], [-5.12, 7.41, 24.43], [-5.1, 3.86, 24.43], [-0.58, 5.66, 24.74], [-2.64, 1.83, 24.97], [-3.47, 3.95, 25.41], [-3.54, 7.33, 25.44], [-6.97, 3.61, 7.0], [-6.96, 0.15, 7.01], [-7.72, 5.64, 7.6], [-9.92, 1.88, 7.61], [-0.12, 0.13, 7.98], [-0.13, 3.64, 7.98], [-5.54, 5.64, 7.94], [-7.8, 1.88, 8.12], [-8.91, 4.16, 8.96], [-8.9, 7.13, 8.96], [-6.23, 3.37, 9.66], [-6.23, 0.38, 9.66], [-10.32, 5.64, 10.25], [-8.41, 1.88, 10.43], [-7.86, 0.02, 10.64], [-7.86, 3.74, 10.64], [-7.31, 5.64, 10.78], [-5.33, 1.88, 11.07], [-9.43, 4.18, 11.77], [-9.43, 7.11, 11.77], [-6.83, 3.35, 12.34], [-6.83, 0.41, 12.34], [-7.94, 5.64, 13.06], [-9.9, 1.88, 13.24], [0.0, 0.0, 13.43], [0.0, 3.76, 13.43], [-5.78, 5.64, 13.63], [-7.75, 1.88, 13.81], [-8.85, 4.17, 14.53], [-8.85, 7.12, 14.53], [-6.23, 3.35, 15.1], [-6.23, 0.41, 15.1], [-10.36, 5.64, 15.82], [-8.4, 1.88, 16.0], [-7.84, 0.0, 16.2], [-7.84, 3.76, 16.2], [-7.28, 5.64, 16.39], [-5.32, 1.88, 16.57], [-9.45, 4.17, 17.29], [-9.45, 7.12, 17.29], [-6.83, 3.35, 17.86], [-6.83, 0.41, 17.86], [-7.94, 5.64, 18.58], [-9.9, 1.88, 18.76], [0.0, 0.0, 18.96], [0.0, 3.76, 18.96], [-5.78, 5.64, 19.16], [-7.75, 1.88, 19.34], [-8.85, 4.17, 20.06], [-8.85, 7.12, 20.06], [-6.25, 3.35, 20.65], [-6.25, 0.4, 20.65], [-10.35, 5.64, 21.32], [-8.36, 1.88, 21.61], [-7.82, 7.51, 21.76], [-7.82, 3.78, 21.76], [-7.28, 5.64, 22.0], [-5.35, 1.88, 22.16], [-9.48, 4.13, 22.72], [-9.47, 7.15, 22.73], [-6.79, 3.34, 23.49], [-6.78, 0.41, 23.51], [-7.87, 5.63, 24.28], [-10.13, 1.88, 24.43], [-10.36, 7.41, 24.4], [-10.38, 3.9, 24.4], [-5.75, 5.62, 24.8], [-7.97, 1.91, 24.89], [-8.8, 3.96, 25.38], [-8.75, 7.33, 25.39], [-5.84, 5.7, 49.0], [-8.4, 6.39, 48.09], [-8.2, 1.53, 47.01], [-7.73, 4.52, 45.08], [-6.84, 0.19, 44.07], [-10.1, 0.35, 43.07], [-6.02, 5.78, 41.24], [-8.58, 6.46, 40.21], [-8.35, 1.6, 39.21], [-7.76, 4.53, 37.37], [-6.84, 0.19, 36.34], [-10.1, 0.35, 35.34], [-6.02, 5.78, 33.51], [-8.58, 6.46, 32.48], [-8.36, 1.59, 31.47], [-8.06, 4.58, 29.42], [-6.91, 0.04, 28.53], [-10.36, 0.45, 27.58], [-2.36, 0.68, 49.0], [-4.92, 1.37, 48.09], [-4.71, 4.04, 47.01], [-4.25, 7.03, 45.08], [-3.35, 2.69, 44.07], [-6.61, 2.86, 43.07], [-2.53, 0.76, 41.24], [-5.1, 1.44, 40.21], [-4.87, 4.11, 39.21], [-4.28, 7.03, 37.37], [-3.35, 2.69, 36.34], [-6.61, 2.86, 35.34], [-2.53, 0.76, 33.51], [-5.1, 1.44, 32.48], [-4.93, 4.09, 31.48], [-4.37, 6.96, 29.67], [-3.49, 2.63, 28.54], [-6.63, 2.75, 27.67], [-9.32, 3.19, 49.0], [-1.43, 3.88, 48.09], [-1.23, 6.54, 47.01], [-0.76, 2.01, 45.08], [-10.32, 5.2, 44.07], [-3.13, 5.36, 43.07], [-9.5, 3.27, 41.24], [-1.61, 3.95, 40.21], [-1.38, 6.62, 39.21], [-0.79, 2.02, 37.37], [-10.32, 5.2, 36.34], [-3.13, 5.36, 35.34], [-9.5, 3.27, 33.51], [-1.61, 3.95, 32.48], [-1.44, 6.62, 31.47], [-0.93, 2.08, 29.63], [-0.17, 5.25, 28.41], [-3.57, 5.27, 27.55]], "relaxed_positions_A": [[-1.74, 3.61, 7.0], [-1.74, 0.15, 7.01], [-2.49, 5.64, 7.6], [-4.69, 1.88, 7.61], [-5.35, 0.13, 7.98], [-5.35, 3.64, 7.98], [-0.31, 5.64, 7.94], [-2.57, 1.88, 8.12], [-3.68, 4.16, 8.96], [-3.68, 7.13, 8.96], [-1.0, 3.37, 9.66], [-1.0, 0.38, 9.66], [-5.09, 5.64, 10.25], [-3.18, 1.88, 10.43], [-2.64, 0.02, 10.64], [-2.64, 3.74, 10.64], [-2.09, 5.64, 10.78], [-0.1, 1.88, 11.07], [-4.2, 4.18, 11.77], [-4.2, 7.11, 11.77], [-1.61, 3.35, 12.34], [-1.61, 0.41, 12.34], [-2.71, 5.64, 13.06], [-4.67, 1.88, 13.24], [-5.23, 0.0, 13.43], [-5.23, 3.76, 13.43], [-0.56, 5.64, 13.63], [-2.52, 1.88, 13.81], [-3.62, 4.17, 14.53], [-3.62, 7.12, 14.53], [-1.01, 3.35, 15.1], [-1.01, 0.41, 15.1], [-5.13, 5.64, 15.82], [-3.17, 1.88, 16.0], [-2.61, 0.0, 16.2], [-2.61, 3.76, 16.2], [-2.06, 5.64, 16.39], [-0.1, 1.88, 16.57], [-4.22, 4.17, 17.29], [-4.22, 7.12, 17.29], [-1.61, 3.35, 17.86], [-1.61, 0.41, 17.86], [-2.71, 5.64, 18.58], [-4.67, 1.88, 18.76], [-5.23, 0.0, 18.96], [-5.23, 3.76, 18.96], [-0.56, 5.64, 19.16], [-2.52, 1.88, 19.34], [-3.62, 4.17, 20.06], [-3.62, 7.12, 20.06], [-1.02, 3.35, 20.61], [-1.02, 0.41, 20.61], [-5.15, 5.64, 21.33], [-3.16, 1.88, 21.55], [-2.6, 7.52, 21.72], [-2.6, 3.76, 21.73], [-2.06, 5.64, 21.91], [-0.13, 1.88, 22.11], [-4.23, 4.15, 22.77], [-4.23, 7.14, 22.76], [-1.58, 3.34, 23.38], [-1.58, 0.4, 23.39], [-2.59, 5.66, 24.13], [-4.74, 1.87, 24.35], [-5.07, 7.43, 24.42], [-5.08, 3.83, 24.42], [-0.45, 5.65, 24.64], [-2.63, 1.84, 24.85], [-3.4, 3.94, 25.36], [-3.44, 7.32, 25.39], [-6.97, 3.61, 7.0], [-6.96, 0.15, 7.01], [-7.72, 5.64, 7.6], [-9.92, 1.88, 7.61], [-0.12, 0.13, 7.98], [-0.13, 3.64, 7.98], [-5.54, 5.64, 7.94], [-7.8, 1.88, 8.12], [-8.91, 4.16, 8.96], [-8.9, 7.13, 8.96], [-6.23, 3.37, 9.66], [-6.23, 0.38, 9.66], [-10.32, 5.64, 10.25], [-8.41, 1.88, 10.43], [-7.86, 0.02, 10.64], [-7.86, 3.74, 10.64], [-7.31, 5.64, 10.78], [-5.33, 1.88, 11.07], [-9.43, 4.18, 11.77], [-9.43, 7.11, 11.77], [-6.83, 3.35, 12.34], [-6.83, 0.41, 12.34], [-7.94, 5.64, 13.06], [-9.9, 1.88, 13.24], [0.0, 0.0, 13.43], [0.0, 3.76, 13.43], [-5.78, 5.64, 13.63], [-7.75, 1.88, 13.81], [-8.85, 4.17, 14.53], [-8.85, 7.12, 14.53], [-6.23, 3.35, 15.1], [-6.23, 0.41, 15.1], [-10.36, 5.64, 15.82], [-8.4, 1.88, 16.0], [-7.84, 0.0, 16.2], [-7.84, 3.76, 16.2], [-7.28, 5.64, 16.39], [-5.32, 1.88, 16.57], [-9.45, 4.17, 17.29], [-9.45, 7.12, 17.29], [-6.83, 3.35, 17.86], [-6.83, 0.41, 17.86], [-7.94, 5.64, 18.58], [-9.9, 1.88, 18.76], [0.0, 0.0, 18.96], [0.0, 3.76, 18.96], [-5.78, 5.64, 19.16], [-7.75, 1.88, 19.34], [-8.85, 4.17, 20.06], [-8.85, 7.12, 20.06], [-6.24, 3.36, 20.62], [-6.24, 0.4, 20.62], [-10.36, 5.65, 21.33], [-8.37, 1.88, 21.57], [-7.82, 7.52, 21.74], [-7.82, 3.77, 21.73], [-7.3, 5.64, 21.95], [-5.34, 1.88, 22.11], [-9.48, 4.11, 22.73], [-9.47, 7.17, 22.76], [-6.76, 3.36, 23.38], [-6.77, 0.41, 23.38], [-7.82, 5.64, 24.21], [-10.05, 1.9, 24.35], [-10.33, 7.46, 24.43], [-10.31, 3.86, 24.4], [-5.66, 5.63, 24.71], [-7.91, 1.92, 24.74], [-8.69, 3.96, 25.33], [-8.65, 7.34, 25.35], [-5.82, 5.69, 48.82], [-8.39, 6.39, 47.91], [-8.18, 1.52, 46.82], [-7.71, 4.52, 44.9], [-6.82, 0.18, 43.89], [-10.08, 0.34, 42.89], [-6.0, 5.78, 41.06], [-8.56, 6.45, 40.03], [-8.34, 1.6, 39.03], [-7.74, 4.52, 37.19], [-6.82, 0.18, 36.16], [-10.08, 0.34, 35.16], [-6.0, 5.78, 33.33], [-8.56, 6.45, 32.3], [-8.32, 1.61, 31.33], [-7.92, 4.57, 29.2], [-6.85, -0.07, 28.44], [-10.23, 0.36, 27.41], [-2.34, 0.68, 48.82], [-4.9, 1.37, 47.91], [-4.7, 4.03, 46.82], [-4.23, 7.02, 44.9], [-3.34, 2.69, 43.89], [-6.59, 2.85, 42.89], [-2.52, 0.76, 41.06], [-5.08, 1.44, 40.03], [-4.85, 4.11, 39.03], [-4.26, 7.03, 37.19], [-3.34, 2.69, 36.16], [-6.59, 2.85, 35.16], [-2.52, 0.76, 33.33], [-5.08, 1.44, 32.3], [-4.89, 4.13, 31.33], [-4.27, 6.96, 29.6], [-3.48, 2.56, 28.5], [-6.57, 2.74, 27.54], [-9.31, 3.18, 48.82], [-1.42, 3.88, 47.91], [-1.21, 6.54, 46.82], [-0.74, 2.01, 44.9], [-10.31, 5.2, 43.89], [-3.11, 5.36, 42.89], [-9.49, 3.27, 41.06], [-1.6, 3.94, 40.03], [-1.37, 6.61, 39.03], [-0.77, 2.01, 37.19], [-10.31, 5.2, 36.16], [-3.11, 5.36, 35.16], [-9.49, 3.27, 33.33], [-1.6, 3.94, 32.3], [-1.39, 6.64, 31.3], [-0.84, 2.07, 29.4], [-0.19, 5.1, 28.26], [-3.45, 5.25, 27.5]], "largest_force_eV_per_A": 0.064}, "run_times": ["structure search with the learned potential PET-MAD and D3 (194 atoms): 422 s on 16 vCPUs (AMD EPYC).", "r²SCAN+rVV10 potentials and edges of a bulk crystal in our DFT code, 2 runs (3 to 20 atoms): 4 to 12 s each on 16 vCPUs (AMD EPYC).", "HSE06 band edges of a bulk crystal in our DFT code, 2 runs (3 to 20 atoms): 7 to 19 s each on 16 vCPUs (AMD EPYC).", "r²SCAN+rVV10 relaxation of a slab in our DFT code, 3 runs (54 to 194 atoms): 98 to 2,818 s each on 16 vCPUs (Intel Xeon).", "r²SCAN+rVV10 single point of a slab in our DFT code (194 atoms): 581 s on 60 vCPUs (Intel Xeon).", "r²SCAN+rVV10 single point of a slab in our DFT code, 2 runs (54 to 140 atoms): 60 to 320 s each on 16 vCPUs (Intel Xeon)."]}